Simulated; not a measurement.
{"material": "Fm-3m PbSe(111) on Cmc2₁ Ag₅SbS₄(010)", "family": "junctions of semiconductors and insulators", "design": {"substrate": "Ag5SbS4", "film": "PbSe", "fit": 1}, "method": "One abrupt interface between two stoichiometric slabs in vacuum, at 0 K, with the film strained to the substrate. Indices are on the axes of each space group's standard setting. Each crystal was relaxed beforehand in r²SCAN+rVV10 in VASP. The learned potential PET-MAD ranked its faces and endings, and with D3 chose the arrangement, and but for magnetic metals and some other magnets set the film's thinning and inner displacements and each slab's far face, which DFT holds as they are. r²SCAN+rVV10 in our DFT code (PAW, 480 eV, dipole correction) relaxed up to 6 Å on each side of the interface, and the same atoms of each slab alone, for up to three pairs of endings. The values are those of the pair with the highest work of separation less the cost of its two cuts, which is the potential's less what the bare slabs gain in DFT. Band edges are those of the unstrained bulk crystals in HSE06, plus any spin–orbit shift, lined up by the atoms' potentials in each slab's middle, and followed to the interface along any field there. The spin–orbit shifts of PbSe are HSE06's own, on that build. They're how far the whole zone's edges move, against the mean potential, when the coupling is turned on. The spin–orbit shifts of Ag₅SbS₄ are from r²SCAN in VASP.", "check_against_measurements": {"summary": "The valence offsets were compared with published measurements on 103 pairs, whatever face was measured, and the conduction offsets on 40, many of them derived from measured gaps. They were 0.91 and 0.93 eV off (root mean square). Half of the valence offsets were within 0.38 eV, but 19 missed by over 1 eV, and the worst by 3.9 eV. Sorted afterwards, those with a face that is said to be made neutral by a partly filled plane, or with a warning of a field, did no better than predicting no change, and those with a gap of over 6 eV were about 1.2 eV off. The work and the dipole are unchecked. About a fifth of the library was added after this comparison: most of its magnets, ordered alloys and semimetals, every crystal of over 24 atoms, and those with Pr, Nd or a noble gas.", "properties": {"valence offset": {"bar": "missed, with a mean error in a change of 0.92 eV, against a bar of 0.35 and 1.76 for predicting no change", "least_change_taken_as_resolved": "0.95 eV"}, "conduction offset": {"bar": "missed, with a mean error in a change of 0.70 eV, against a bar of 0.35 and 1.42 for predicting no change", "least_change_taken_as_resolved": "0.95 eV"}}}, "known_limit": "Our DFT code often warns that a k-mesh, which is shifted off Γ, lacks the crystal's symmetry. For 107 bulk crystals with that warning, the HSE06 gaps were within 0.1 eV of VASP's. Its effect on the slabs is untested.", "warnings": ["Nothing tests how far the two crystals would react in time, or whether this interface could be grown. Other faces, endings or oxygen contents can give very different values."], "caution": "Some of these results are doubtful; see the notes after them.", "substrate": {"formula": "Ag5SbS4", "space_group": "Cmc2_1", "lattice_lengths_A": [7.787, 12.319, 8.581], "face": "(010)", "cells_in_the_ending": 1, "outer_planes_before_relaxing": "S₂, Sb at 0.8 Å, Ag₃ at 1.3 Å, Ag₂ at 2.1 Å", "on_the_relaxed_bare_face": "each element's outermost atom lies at a depth of 0.0 Å for S, 0.7 Å for Sb and 1.2 Å for Ag", "hse06_gap_eV": 1.48, "r2scan_rvv10_gap_without_spin_orbit_coupling_eV": 1.01, "spin_orbit_coupling_included": true, "bare_ionisation_energy_eV": 6.3, "bare_electron_affinity_eV": 4.82}, "film": {"formula": "PbSe", "space_group": "Fm-3m", "lattice_lengths_A": [6.145, 6.145, 6.145], "face": "(111)", "cells_in_the_ending": 2, "outer_planes_before_relaxing": "Pb, Se₂ at 1.8 Å", "on_the_relaxed_bare_face": "each element's outermost atom lies at a depth of 0.0 Å for Pb and 1.3 Å for Se", "note": "The lattice lengths are the unstrained crystal's, and the bare levels the strained film's.", "hse06_gap_eV": 0.15, "r2scan_rvv10_gap_without_spin_orbit_coupling_eV": 0.57, "spin_orbit_coupling_included": true, "bare_ionisation_energy_eV": 4.14, "bare_electron_affinity_eV": 3.98}, "fit": "4 cells of PbSe(111) on 1 of Ag₅SbS₄(010), with [11-2] along [100], in 66.8 Å² and 136 atoms; the film is strained by +3.5% and −1.3% in the plane and −1.2% along its normal", "values": {"valence_offset_eV": 1.52, "conduction_offset_eV": 0.2, "work_of_separation_J_per_m2": 0.32, "shortest_distance_across_A": 3.03, "interface_dipole_eV": -0.64, "alignment": "a broken gap (type III), with the lower conduction edge in Ag₅SbS₄ and the higher valence edge in PbSe"}, "standard_errors": {"valence_offset_eV": 0.2, "conduction_offset_eV": 0.2, "interface_dipole_eV": 0.2}, "definitions": {"valence_offset_eV": "The film's valence edge less the substrate's.", "conduction_offset_eV": "The film's conduction edge less the substrate's.", "work_of_separation_J_per_m2": "The energy to part the interface into two relaxed slabs, with the film still strained.", "shortest_distance_across_A": "The shortest distance between an atom of the substrate and one of the film.", "interface_dipole_eV": "How far joining raises the film's levels against the substrate's, from where a common vacuum level puts them.", "standard_errors": "Rough allowances for tied endings, a field in a slab, charge in r²SCAN's bands or a semimetal's gap on the k-mesh. They aren't statistical, and leave out the method's own error."}, "search": ["the learned potential PET-MAD, with D3's dispersion, relaxed 32 placings, and has a work of separation of 0.41 J/m² for this one", "Ag₅SbS₄ ends, before relaxing and in one cell of its face, in S₂, Sb at 0.8 Å, Ag₃ at 1.3 Å, Ag₂ at 2.1 Å", "PbSe(111) is made neutral by a partly filled outer plane, and ends, before relaxing and in 2 cells of its face, in Pb, Se₂ at 1.8 Å"], "other_endings": [], "bonding": "shortest distance across 3.03 Å (Pb–S, the film's atom first); contacts within 1.17 times their covalent radii and 0.7 Å of both atoms' shortest: Pb–Ag 1.5 per nm² at 3.27 Å", "structure": {"cell_A": [[7.787, 0.0, 0.0], [0.0, 8.581, 0.0], [0.0, 0.0, 64.0]], "symbols": "S S Sb Ag Ag Ag Ag Ag S S S S Ag Ag Ag Ag Ag Sb S S S S Sb Ag Ag Ag Ag Ag S S S S Ag Ag Ag Ag Ag Sb S S S S Sb Ag Ag Ag Ag Ag S S S S Ag Ag Ag Ag Ag Sb S S S S Sb Ag Ag Ag Ag Ag S S S S Ag Ag Ag Ag Ag Sb S S Pb Se Se Pb Pb Se Se Pb Pb Se Se Pb Pb Se Se Pb Pb Se Se Pb Pb Se Se Pb Pb Se Se Pb Pb Se Se Pb Pb Se Se Pb Pb Se Se Pb Pb Se Se Pb Pb Se Se Pb Pb Se Se Pb Pb Se Se Pb", "substrate_atoms": 80, "positions_from_the_learned_potential_A": [[1.81, 5.19, 7.08], [5.96, 5.19, 7.09], [7.78, 3.81, 7.82], [3.88, 4.4, 8.28], [1.42, 7.13, 8.52], [6.36, 7.13, 8.53], [2.39, 1.2, 9.66], [5.39, 1.19, 9.66], [3.89, 7.45, 9.67], [7.79, 0.29, 9.73], [7.78, 4.6, 10.23], [3.89, 3.06, 10.37], [5.35, 5.65, 10.77], [2.44, 5.65, 10.77], [6.37, 3.01, 11.63], [1.41, 3.01, 11.63], [3.89, 8.3, 12.03], [7.79, 7.98, 12.11], [5.98, 0.87, 12.91], [1.81, 0.87, 12.91], [5.7, 5.16, 13.31], [2.09, 5.16, 13.31], [3.89, 3.68, 14.08], [0.0, 4.24, 14.41], [5.31, 7.24, 14.67], [2.47, 7.24, 14.67], [6.3, 1.4, 15.43], [1.48, 1.4, 15.43], [0.0, 7.35, 15.8], [3.89, 0.31, 16.0], [3.89, 4.6, 16.38], [0.0, 3.06, 16.58], [1.48, 5.69, 16.95], [6.3, 5.69, 16.95], [2.47, 2.94, 17.71], [5.31, 2.94, 17.71], [0.0, 8.53, 17.97], [3.89, 7.97, 18.3], [2.09, 0.87, 19.07], [5.7, 0.87, 19.07], [1.81, 5.16, 19.47], [5.98, 5.16, 19.47], [0.0, 3.68, 20.24], [3.89, 4.24, 20.57], [1.42, 7.24, 20.83], [6.37, 7.24, 20.83], [2.41, 1.4, 21.58], [5.38, 1.4, 21.58], [3.89, 7.35, 21.96], [0.0, 0.31, 22.16], [0.0, 4.6, 22.54], [3.89, 3.06, 22.74], [5.38, 5.69, 23.11], [2.41, 5.69, 23.11], [6.37, 2.94, 23.87], [1.42, 2.94, 23.87], [3.89, 8.53, 24.13], [0.0, 7.97, 24.46], [5.98, 0.87, 25.23], [1.81, 0.87, 25.23], [5.7, 5.16, 25.63], [2.09, 5.16, 25.63], [3.88, 3.7, 26.41], [7.78, 4.0, 26.54], [5.19, 7.33, 26.8], [2.37, 7.31, 26.93], [6.43, 1.32, 27.73], [1.53, 1.55, 27.67], [7.73, 7.36, 28.14], [3.86, 0.33, 28.3], [3.84, 4.59, 28.82], [0.01, 3.18, 28.94], [1.44, 5.51, 28.94], [6.17, 5.57, 28.85], [2.41, 2.86, 30.11], [5.27, 2.82, 29.89], [0.51, 0.01, 30.15], [3.92, 7.99, 30.63], [2.27, 0.89, 31.59], [5.88, 0.77, 31.16], [6.3, 0.73, 56.92], [0.79, 0.73, 55.39], [4.99, 2.87, 55.55], [3.48, 0.73, 53.65], [7.42, 2.87, 53.72], [5.93, 0.73, 51.88], [2.23, 2.87, 51.97], [0.78, 0.73, 50.16], [4.67, 2.87, 50.16], [3.37, 0.73, 48.41], [7.26, 2.87, 48.41], [5.97, 0.73, 46.66], [2.07, 2.87, 46.66], [0.78, 0.73, 44.91], [4.67, 2.87, 44.91], [3.37, 0.73, 43.16], [7.26, 2.87, 43.16], [5.97, 0.73, 41.4], [2.07, 2.87, 41.4], [0.78, 0.73, 39.65], [4.67, 2.87, 39.65], [3.24, 0.73, 37.99], [7.3, 2.87, 37.96], [5.74, 0.73, 36.08], [1.98, 2.91, 36.18], [0.44, 0.73, 34.5], [4.68, 2.91, 34.41], [7.04, 2.84, 32.95], [6.3, 5.02, 56.92], [0.79, 5.02, 55.39], [4.99, 7.16, 55.55], [3.48, 5.02, 53.65], [7.42, 7.16, 53.72], [5.93, 5.02, 51.88], [2.23, 7.16, 51.97], [0.78, 5.02, 50.16], [4.67, 7.16, 50.16], [3.37, 5.02, 48.41], [7.26, 7.16, 48.41], [5.97, 5.02, 46.66], [2.07, 7.16, 46.66], [0.78, 5.02, 44.91], [4.67, 7.16, 44.91], [3.37, 5.02, 43.16], [7.26, 7.16, 43.16], [5.97, 5.02, 41.4], [2.07, 7.16, 41.4], [0.78, 5.02, 39.65], [4.67, 7.16, 39.65], [3.24, 5.02, 37.92], [7.31, 7.17, 37.97], [5.84, 5.03, 36.05], [1.98, 7.13, 36.17], [0.62, 5.01, 34.48], [4.69, 7.15, 34.33], [7.11, 7.21, 32.96]], "relaxed_positions_A": [[1.81, 5.19, 7.08], [5.96, 5.19, 7.09], [7.78, 3.81, 7.82], [3.88, 4.4, 8.28], [1.42, 7.13, 8.52], [6.36, 7.13, 8.53], [2.39, 1.2, 9.66], [5.39, 1.19, 9.66], [3.89, 7.45, 9.67], [7.79, 0.29, 9.73], [7.78, 4.6, 10.23], [3.89, 3.06, 10.37], [5.35, 5.65, 10.77], [2.44, 5.65, 10.77], [6.37, 3.01, 11.63], [1.41, 3.01, 11.63], [3.89, 8.3, 12.03], [7.79, 7.98, 12.11], [5.98, 0.87, 12.91], [1.81, 0.87, 12.91], [5.7, 5.16, 13.31], [2.09, 5.16, 13.31], [3.89, 3.68, 14.08], [0.0, 4.24, 14.41], [5.31, 7.24, 14.67], [2.47, 7.24, 14.67], [6.3, 1.4, 15.43], [1.48, 1.4, 15.43], [0.0, 7.35, 15.8], [3.89, 0.31, 16.0], [3.89, 4.6, 16.38], [0.0, 3.06, 16.58], [1.48, 5.69, 16.95], [6.3, 5.69, 16.95], [2.47, 2.94, 17.71], [5.31, 2.94, 17.71], [0.0, 8.53, 17.97], [3.89, 7.97, 18.3], [2.09, 0.87, 19.07], [5.7, 0.87, 19.07], [1.81, 5.16, 19.47], [5.98, 5.16, 19.47], [0.0, 3.68, 20.24], [3.89, 4.24, 20.57], [1.42, 7.24, 20.83], [6.37, 7.24, 20.83], [2.41, 1.4, 21.58], [5.38, 1.4, 21.58], [3.89, 7.35, 21.96], [0.0, 0.31, 22.16], [0.0, 4.6, 22.54], [3.89, 3.06, 22.74], [5.38, 5.69, 23.11], [2.41, 5.69, 23.11], [6.37, 2.94, 23.87], [1.42, 2.94, 23.87], [3.89, 8.53, 24.13], [0.0, 7.97, 24.46], [5.98, 0.87, 25.23], [1.81, 0.87, 25.23], [5.7, 5.16, 25.63], [2.09, 5.16, 25.63], [3.88, 3.71, 26.44], [7.78, 4.01, 26.51], [5.2, 7.3, 26.85], [2.38, 7.27, 26.98], [6.41, 1.21, 27.85], [1.56, 1.46, 27.76], [7.73, 7.32, 28.13], [3.85, 0.28, 28.32], [3.85, 4.62, 28.81], [0.03, 3.17, 28.87], [1.41, 5.49, 29.01], [6.2, 5.55, 28.92], [2.44, 2.85, 30.11], [5.25, 2.89, 29.92], [0.44, -0.02, 30.19], [3.97, 7.98, 30.75], [2.25, 0.88, 31.56], [5.9, 0.85, 31.09], [6.29, 0.75, 56.9], [0.79, 0.75, 55.37], [4.98, 2.9, 55.53], [3.48, 0.75, 53.63], [7.41, 2.9, 53.7], [5.93, 0.75, 51.86], [2.22, 2.9, 51.95], [0.77, 0.75, 50.14], [4.66, 2.9, 50.14], [3.36, 0.75, 48.39], [7.26, 2.9, 48.39], [5.96, 0.75, 46.64], [2.07, 2.9, 46.64], [0.77, 0.75, 44.89], [4.66, 2.9, 44.89], [3.36, 0.75, 43.14], [7.26, 2.9, 43.14], [5.96, 0.75, 41.38], [2.07, 2.9, 41.38], [0.77, 0.75, 39.63], [4.66, 2.9, 39.63], [3.25, 0.75, 37.91], [7.25, 2.9, 37.86], [5.73, 0.73, 36.03], [1.97, 2.91, 36.23], [0.48, 0.75, 34.48], [4.69, 2.93, 34.35], [7.09, 2.88, 32.99], [6.29, 5.04, 56.9], [0.79, 5.04, 55.37], [4.98, 7.19, 55.53], [3.48, 5.04, 53.63], [7.41, 7.19, 53.7], [5.93, 5.04, 51.86], [2.22, 7.19, 51.95], [0.77, 5.05, 50.14], [4.66, 7.19, 50.14], [3.36, 5.05, 48.39], [7.26, 7.19, 48.39], [5.96, 5.05, 46.64], [2.07, 7.19, 46.64], [0.77, 5.05, 44.89], [4.66, 7.19, 44.89], [3.36, 5.05, 43.14], [7.26, 7.19, 43.14], [5.96, 5.05, 41.38], [2.07, 7.19, 41.38], [0.77, 5.05, 39.63], [4.66, 7.19, 39.63], [3.28, 5.04, 37.86], [7.3, 7.2, 37.9], [5.82, 5.05, 36.01], [1.95, 7.16, 36.24], [0.66, 5.04, 34.43], [4.69, 7.18, 34.16], [7.19, 7.18, 32.96]], "largest_force_eV_per_A": 0.029}, "notes_on_the_results": {"warnings": ["PbSe's bare levels, and so the dipole, are those of its partly filled plane, and may be far from a real surface's. So may the line-up, where the crystals hardly bond.", "Spin–orbit coupling may close or invert PbSe's gap, so its edges may be out by a few tenths of an eV.", "In r²SCAN's narrower gaps the two crystals' bands overlap, so charge that passes between them may make the offsets too small.", "The comparison with measurements had no search of the whole zone, and took every spin–orbit shift from r²SCAN, so it doesn't test how the edges of PbSe are found here."]}, "run_times": ["structure search with the learned potential PET-MAD and D3 (136 atoms): 217 s on 16 vCPUs (Intel Xeon).", "r²SCAN+rVV10 potentials and edges of a bulk crystal in our DFT code, 2 runs (2 to 20 atoms): 4 to 12 s each on 16 vCPUs (AMD EPYC).", "HSE06 band edges of a bulk crystal in our DFT code (20 atoms): 11 s on 60 vCPUs (AMD EPYC).", "HSE06 band edges of a bulk crystal in our DFT code (2 atoms): 6 s on 16 vCPUs (AMD EPYC).", "r²SCAN+rVV10 relaxation of a slab in our DFT code, 3 runs (56 to 136 atoms): 49 to 334 s each on 16 vCPUs (AMD EPYC).", "r²SCAN+rVV10 single point of a slab in our DFT code, 3 runs (56 to 136 atoms): 58 to 379 s each on 16 vCPUs (AMD EPYC).", "HSE06 band edges of Ag₅SbS₄, at listed points and over the zone, in our DFT code (20 atoms): 28 s on 16 vCPUs (AMD EPYC).", "HSE06 band edges of PbSe, at listed points and over the zone, in our DFT code (2 atoms): 9 s on 16 vCPUs (Intel Xeon).", "HSE06 band edges of PbSe over the zone, without and with spin–orbit coupling, each started from r²SCAN, in our DFT code (2 atoms): 41 s on 16 vCPUs (Intel Xeon)."]}